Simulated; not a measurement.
{"material": "F-43m CdTe(100) on P-4m2 HgCdTe₂(001) [zincblende (100)]", "family": "junctions of semiconductors and insulators", "design": {"substrate": "HgCdTe2", "film": "CdTe", "fit": 1}, "method": "One abrupt interface between two stoichiometric slabs in vacuum, at 0 K, with the film strained to the substrate. Indices are on the axes of each space group's standard setting. Each crystal was relaxed beforehand in r²SCAN+rVV10 in VASP. The learned potential PET-MAD ranked its faces and endings, and with D3 chose the arrangement, and but for magnetic metals and some other magnets set the film's thinning and inner displacements and each slab's far face, which DFT holds as they are. r²SCAN+rVV10 in our DFT code (PAW, 480 eV, dipole correction) relaxed up to 6 Å on each side of the interface, and the same atoms of each slab alone, for up to three pairs of endings. The values are those of the pair with the highest work of separation less the cost of its two cuts, which is the potential's less what the bare slabs gain in DFT. Band edges are those of the unstrained bulk crystals in HSE06, plus any spin–orbit shift from r²SCAN in VASP, lined up by the atoms' potentials in each slab's middle, and followed to the interface along any field there.", "check_against_measurements": {"summary": "The valence offsets were compared with published measurements on 103 pairs, whatever face was measured, and the conduction offsets on 40, many of them derived from measured gaps. They were 0.91 and 0.93 eV off (root mean square). Half of the valence offsets were within 0.38 eV, but 19 missed by over 1 eV, and the worst by 3.9 eV. Sorted afterwards, those with a face that is said to be made neutral by a partly filled plane, or with a warning of a field, did no better than predicting no change, and those with a gap of over 6 eV were about 1.2 eV off. The work and the dipole are unchecked. About a fifth of the library was added after this comparison: most of its magnets, ordered alloys and semimetals, every crystal of over 24 atoms, and those with Pr, Nd or a noble gas.", "properties": {"valence offset": {"bar": "missed, with a mean error in a change of 0.92 eV, against a bar of 0.35 and 1.76 for predicting no change", "least_change_taken_as_resolved": "0.95 eV"}, "conduction offset": {"bar": "missed, with a mean error in a change of 0.70 eV, against a bar of 0.35 and 1.42 for predicting no change", "least_change_taken_as_resolved": "0.95 eV"}}}, "warnings": ["Spin–orbit coupling may close or invert HgCdTe₂'s gap, which these edges don't allow for, so they may be out by a few tenths of an eV.", "Under this face, HgCdTe₂'s ordered cell has planes with unlike shares of Hg and Cd, where a random alloy's are alike. So its bare levels and the values belong to this ordering and ending, and needn't be the alloy's.", "HgCdTe₂ is a small ordered cell, which stands for a crystal whose mixed atoms are usually disordered. Its gap and band edges may differ from a random one's by a few tenths of an eV.", "Nothing tests how far the two crystals would react in time, or whether this interface could be grown. Other faces, endings or oxygen contents can give very different values."], "caution": "Some of these results are doubtful; see the notes after them.", "substrate": {"formula": "HgCdTe2", "space_group": "P-4m2", "lattice_lengths_A": [4.609, 4.609, 6.555], "face": "(001)", "cells_in_the_ending": 2, "outer_planes_before_relaxing": "Hg, Te₂ at 1.6 Å", "on_the_relaxed_bare_face": "each element's outermost atom lies at a depth of 0.0 Å for Hg, 0.1 Å for Te and 1.8 Å for Cd", "hse06_gap_eV": 0.43, "r2scan_rvv10_gap_without_spin_orbit_coupling_eV": 0.29, "spin_orbit_coupling_included": true, "bare_ionisation_energy_eV": 5.08, "bare_electron_affinity_eV": 4.64}, "film": {"formula": "CdTe", "space_group": "F-43m", "lattice_lengths_A": [6.527, 6.527, 6.527], "face": "(100)", "cells_in_the_ending": 2, "outer_planes_before_relaxing": "Cd, Te₂ at 1.6 Å", "on_the_relaxed_bare_face": "each element's outermost atom lies at a depth of 0.0 Å for Cd and 0.0 Å for Te", "note": "The lattice lengths are the unstrained crystal's, and the bare levels the strained film's.", "hse06_gap_eV": 1.29, "r2scan_rvv10_gap_without_spin_orbit_coupling_eV": 1.17, "spin_orbit_coupling_included": true, "bare_ionisation_energy_eV": 5.29, "bare_electron_affinity_eV": 4.0}, "fit": "2 cells of CdTe(100) on 2 of HgCdTe₂(001), with [001] along [110], in 42.5 Å² and 60 atoms; the film is strained by −0.1% and −0.1% in the plane and +0.4% along its normal", "values": {"valence_offset_eV": -0.21, "conduction_offset_eV": 0.65, "work_of_separation_J_per_m2": 0.68, "shortest_distance_across_A": 2.82, "interface_dipole_eV": 0.0, "alignment": "straddling (type I), with the lower conduction edge in HgCdTe₂ and the higher valence edge in HgCdTe₂"}, "standard_errors": {}, "definitions": {"valence_offset_eV": "The film's valence edge less the substrate's.", "conduction_offset_eV": "The film's conduction edge less the substrate's.", "work_of_separation_J_per_m2": "The energy to part the interface into two relaxed slabs, with the film still strained.", "shortest_distance_across_A": "The shortest distance between an atom of the substrate and one of the film.", "interface_dipole_eV": "How far joining raises the film's levels against the substrate's, from where a common vacuum level puts them."}, "search": ["the learned potential PET-MAD, with D3's dispersion, relaxed 32 placings of 2 pairs of endings, and has a work of separation of 0.66 J/m² for this one", "HgCdTe₂(001) is made neutral by a partly filled outer plane, and ends, before relaxing and in 2 cells of its face, in Hg, Te₂ at 1.6 Å", "CdTe(100) is made neutral by a partly filled outer plane, and ends, before relaxing and in 2 cells of its face, in Cd, Te₂ at 1.6 Å", "HgCdTe₂'s indices are on its ordered cell's axes, and its (001) is the (100) face of its parent zincblende"], "other_endings": ["in the same DFT with CdTe ending in Te, Cd₂ at 1.6 Å, which ranks 0.65 J/m² behind: valence offset −0.44 eV, conduction offset +0.42 eV, dipole +0.73 eV and work of separation 0.28 J/m², with a bare ionisation energy of 6.25 eV for CdTe and Cd–Hg nearest across (its joined cell's furthest atom, of Hg, moved 1.70 Å; less sure, for a rearranged joined cell and a rearranged bare slab)"], "bonding": "shortest distance across 2.82 Å (Cd–Te, the film's atom first); contacts within 1.17 times their covalent radii and 0.7 Å of both atoms' shortest: Cd–Te 4.7 per nm² at 2.82 Å, Te–Hg 4.7 per nm² at 2.83–2.84 Å", "structure": {"cell_A": [[4.609, 4.609, 0.0], [-4.609, 4.609, 0.0], [0.0, 0.0, 60.48]], "symbols": "Hg Te Te Cd Cd Te Te Hg Hg Te Te Cd Cd Te Te Hg Hg Te Te Cd Cd Te Te Hg Hg Te Te Cd Cd Te Te Hg Cd Te Te Cd Cd Te Te Cd Cd Te Te Cd Cd Te Te Cd Cd Te Te Cd Cd Te Te Cd Cd Te Te Cd", "substrate_atoms": 32, "positions_from_the_learned_potential_A": [[0.0, 0.0, 7.21], [0.0, 6.58, 7.32], [-0.0, 2.63, 7.33], [-2.3, 6.91, 9.02], [2.3, 6.9, 9.02], [2.32, 4.6, 10.66], [-2.32, 4.6, 10.66], [0.0, 0.0, 12.3], [0.0, 4.61, 12.3], [-0.0, 6.91, 13.95], [0.0, 2.3, 13.95], [-2.3, 6.91, 15.58], [2.3, 6.91, 15.58], [2.3, 4.61, 17.21], [-2.3, 4.61, 17.21], [0.0, 0.0, 18.86], [0.0, 4.61, 18.86], [-0.0, 6.91, 20.5], [0.0, 2.3, 20.5], [-2.3, 6.91, 22.14], [2.3, 6.91, 22.14], [2.3, 4.61, 23.77], [-2.3, 4.61, 23.77], [0.0, 0.0, 25.41], [0.0, 4.61, 25.41], [-0.0, 6.92, 27.06], [-0.0, 2.3, 27.06], [-2.31, 6.9, 28.67], [2.3, 6.91, 28.68], [2.31, 4.6, 30.3], [-2.32, 4.6, 30.3], [-0.0, 4.61, 31.93], [-2.31, 6.9, 53.27], [0.32, 6.9, 53.23], [-0.33, 2.3, 53.24], [-0.01, 4.6, 51.56], [4.59, 4.6, 51.56], [2.29, 4.58, 49.91], [-2.32, 4.61, 49.91], [2.29, 2.29, 48.28], [2.29, 6.9, 48.28], [-0.01, 6.9, 46.64], [-0.01, 2.29, 46.64], [-0.01, 4.6, 45.0], [4.6, 4.6, 45.0], [2.29, 4.6, 43.36], [-2.32, 4.6, 43.36], [2.29, 2.29, 41.73], [2.29, 6.9, 41.73], [-0.01, 6.9, 40.09], [-0.01, 2.29, 40.09], [-0.01, 4.6, 38.45], [4.6, 4.6, 38.45], [2.29, 4.6, 36.83], [-2.32, 4.6, 36.83], [-2.31, 6.9, 35.2], [2.3, 6.9, 35.2], [-0.01, 6.92, 33.58], [-0.01, 2.3, 33.57], [-0.0, 9.22, 31.94]], "relaxed_positions_A": [[0.0, 0.0, 7.21], [0.0, 6.58, 7.32], [-0.0, 2.63, 7.33], [-2.3, 6.91, 9.02], [2.3, 6.9, 9.02], [2.32, 4.6, 10.66], [-2.32, 4.6, 10.66], [0.0, 0.0, 12.3], [0.0, 4.61, 12.3], [0.0, 6.91, 13.95], [0.0, 2.3, 13.95], [-2.3, 6.91, 15.58], [2.3, 6.91, 15.58], [2.3, 4.61, 17.21], [-2.3, 4.61, 17.21], [0.0, 0.0, 18.86], [0.0, 4.61, 18.86], [0.0, 6.91, 20.5], [0.0, 2.3, 20.5], [-2.3, 6.91, 22.14], [2.3, 6.91, 22.14], [2.3, 4.61, 23.77], [-2.3, 4.61, 23.77], [0.0, 0.0, 25.41], [0.0, 4.61, 25.41], [0.0, 6.92, 27.06], [-0.0, 2.3, 27.06], [-2.31, 6.9, 28.67], [2.3, 6.91, 28.68], [2.31, 4.6, 30.3], [-2.32, 4.6, 30.3], [-0.0, 4.61, 31.93], [-2.31, 6.9, 53.27], [0.32, 6.9, 53.23], [-0.33, 2.3, 53.24], [-0.01, 4.6, 51.56], [4.59, 4.6, 51.56], [2.29, 4.58, 49.91], [-2.32, 4.61, 49.91], [2.29, 2.29, 48.28], [2.29, 6.9, 48.28], [-0.01, 6.9, 46.64], [-0.01, 2.29, 46.64], [-0.01, 4.6, 45.0], [4.6, 4.6, 45.0], [2.29, 4.6, 43.36], [-2.32, 4.6, 43.36], [2.29, 2.29, 41.73], [2.29, 6.9, 41.73], [-0.01, 6.9, 40.09], [-0.01, 2.29, 40.09], [-0.01, 4.6, 38.45], [4.6, 4.6, 38.45], [2.29, 4.6, 36.83], [-2.32, 4.6, 36.83], [-2.31, 6.9, 35.2], [2.3, 6.9, 35.2], [-0.01, 6.92, 33.58], [-0.01, 2.3, 33.57], [-0.0, 9.22, 31.94]], "largest_force_eV_per_A": 0.055}, "notes_on_the_results": {"known_limit": "Our DFT code often warns that a k-mesh, which is shifted off Γ, lacks the crystal's symmetry. For 107 bulk crystals with that warning, the HSE06 gaps were within 0.1 eV of VASP's. Its effect on the slabs is untested. ", "warnings": ["HgCdTe₂'s bare levels, and so the dipole, are those of its partly filled plane, and may be far from a real surface's. So may the line-up, where the crystals hardly bond.", "CdTe's bare levels, and so the dipole, are those of its partly filled plane, and may be far from a real surface's. So may the line-up, where the crystals hardly bond.", "Alone, the slab of HgCdTe₂ has rearranged, moving an atom of Hg by 1.5 Å. Its bare levels are that slab's, and the work is measured against it.", "Alone, the slab of CdTe has rearranged, moving an atom of Cd by 1.6 Å. Its bare levels are that slab's, and the work is measured against it."]}, "run_times": ["structure search with the learned potential PET-MAD and D3 (60 atoms): 174 s on 16 vCPUs (AMD EPYC).", "r²SCAN+rVV10 potentials and edges of a bulk crystal in our DFT code, 2 runs (2 to 4 atoms): 4 s each on 16 vCPUs (AMD EPYC).", "HSE06 band edges of a bulk crystal in our DFT code, 2 runs (2 to 4 atoms): 8 to 9 s each on 16 vCPUs (AMD EPYC).", "r²SCAN+rVV10 relaxation of a slab in our DFT code, 5 runs (28 to 60 atoms): 37 to 164 s each on 16 vCPUs (AMD EPYC, Intel Xeon).", "r²SCAN+rVV10 single point of a slab in our DFT code, 5 runs (28 to 60 atoms): 23 to 84 s each on 16 vCPUs (AMD EPYC)."]}